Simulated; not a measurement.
{"material": "R-3 ZnPdF₆(0001) on P-3m1 MgBr₂(0001)", "family": "junctions of semiconductors and insulators", "design": {"substrate": "MgBr2", "film": "ZnPdF6", "fit": 1}, "method": "One abrupt interface between two stoichiometric slabs in vacuum, at 0 K, with the film strained to the substrate. Indices are on the axes of each space group's standard setting. Each crystal was relaxed beforehand in r²SCAN+rVV10 in VASP. The learned potential PET-MAD ranked its faces and endings, and with D3 chose the arrangement, and but for magnetic metals and some other magnets set the film's thinning and inner displacements and each slab's far face, which DFT holds as they are. r²SCAN+rVV10 in our DFT code (PAW, 480 eV, dipole correction) relaxed up to 6 Å on each side of the interface, and the same atoms of each slab alone, for up to three pairs of endings. The values are those of the pair with the highest work of separation less the cost of its two cuts, which is the potential's less what the bare slabs gain in DFT. Band edges are those of the unstrained bulk crystals in HSE06, plus any spin–orbit shift from r²SCAN in VASP, lined up by the atoms' potentials in each slab's middle, and followed to the interface along any field there.", "check_against_measurements": {"summary": "The valence offsets were compared with published measurements on 103 pairs, whatever face was measured, and the conduction offsets on 40, many of them derived from measured gaps. They were 0.91 and 0.93 eV off (root mean square). Half of the valence offsets were within 0.38 eV, but 19 missed by over 1 eV, and the worst by 3.9 eV. Sorted afterwards, those with a face that is said to be made neutral by a partly filled plane, or with a warning of a field, did no better than predicting no change, and those with a gap of over 6 eV were about 1.2 eV off. The work and the dipole are unchecked. About a fifth of the library was added after this comparison: most of its magnets, ordered alloys and semimetals, every crystal of over 24 atoms, and those with Pr, Nd or a noble gas.", "properties": {"valence offset": {"bar": "missed, with a mean error in a change of 0.92 eV, against a bar of 0.35 and 1.76 for predicting no change", "least_change_taken_as_resolved": "0.95 eV"}, "conduction offset": {"bar": "missed, with a mean error in a change of 0.70 eV, against a bar of 0.35 and 1.42 for predicting no change", "least_change_taken_as_resolved": "0.95 eV"}}}, "known_limit": "Our DFT code often warns that a k-mesh, which is shifted off Γ, lacks the crystal's symmetry. For 107 bulk crystals with that warning, the HSE06 gaps were within 0.1 eV of VASP's. Its effect on the slabs is untested.", "warnings": ["Nothing tests how far the two crystals would react in time, or whether this interface could be grown. Other faces, endings or oxygen contents can give very different values."], "caution": "Some of these results are doubtful; see the notes after them.", "substrate": {"formula": "MgBr2", "space_group": "P-3m1", "lattice_lengths_A": [3.824, 3.824, 6.25], "face": "(0001)", "cells_in_the_ending": 1, "outer_planes_before_relaxing": "Br, Mg at 1.5 Å, Br at 3.0 Å", "on_the_relaxed_bare_face": "each element's outermost atom lies at a depth of 0.0 Å for Br and 1.5 Å for Mg", "hse06_gap_eV": 5.46, "r2scan_rvv10_gap_without_spin_orbit_coupling_eV": 5.14, "spin_orbit_coupling_included": true, "bare_ionisation_energy_eV": 7.86, "bare_electron_affinity_eV": 2.4}, "film": {"formula": "ZnPdF6", "space_group": "R-3", "lattice_lengths_A": [4.864, 4.864, 13.649], "face": "(0001)", "cells_in_the_ending": 2, "outer_planes_before_relaxing": "Zn, F₆ at 1.2 Å, Pd₂ at 2.3 Å", "on_the_relaxed_bare_face": "each element's outermost atom lies at a depth of 0.0 Å for F, 0.9 Å for Zn and 1.2 Å for Pd", "note": "The lattice lengths are the unstrained crystal's, and the bare levels the strained film's.", "hse06_gap_eV": 3.9, "r2scan_rvv10_gap_without_spin_orbit_coupling_eV": 2.19, "spin_orbit_coupling_included": true, "bare_ionisation_energy_eV": 11.52, "bare_electron_affinity_eV": 7.62}, "fit": "4 cells of ZnPdF₆(0001) on 7 of MgBr₂(0001), with [11-20] along [5-4-10], in 88.6 Å² and 191 atoms; the film is strained by +4.0% and +4.0% in the plane and −3.3% along its normal", "values": {"valence_offset_eV": -3.08, "conduction_offset_eV": -4.64, "work_of_separation_J_per_m2": 0.21, "shortest_distance_across_A": 3.09, "interface_dipole_eV": 0.58, "alignment": "staggered (type II), with the lower conduction edge in ZnPdF₆ and the higher valence edge in MgBr₂"}, "standard_errors": {}, "definitions": {"valence_offset_eV": "The film's valence edge less the substrate's.", "conduction_offset_eV": "The film's conduction edge less the substrate's.", "work_of_separation_J_per_m2": "The energy to part the interface into two relaxed slabs, with the film still strained.", "shortest_distance_across_A": "The shortest distance between an atom of the substrate and one of the film.", "interface_dipole_eV": "How far joining raises the film's levels against the substrate's, from where a common vacuum level puts them."}, "search": ["the learned potential PET-MAD, with D3's dispersion, relaxed 32 placings, and has a work of separation of 0.34 J/m² for this one", "MgBr₂ ends, before relaxing and in one cell of its face, in Br, Mg at 1.5 Å, Br at 3.0 Å", "ZnPdF₆(0001) is made neutral by a partly filled outer plane, and ends, before relaxing and in 2 cells of its face, in Zn, F₆ at 1.2 Å, Pd₂ at 2.3 Å"], "other_endings": [], "bonding": "shortest distance across 3.09 Å (F–Br, the film's atom first); contacts within 1.17 times their covalent radii and 0.7 Å of both atoms' shortest: none", "structure": {"cell_A": [[-1.912, 9.934, 0.0], [-7.647, -6.623, 0.0], [0.0, 0.0, 48.0]], "symbols": "Br Mg Br Br Mg Br Br Mg Br Br Mg Br Br Mg Br Br Mg Br Br Mg Br Br Mg Br Br Mg Br Br Mg Br Br Mg Br Br Mg Br Br Mg Br Br Mg Br Br Mg Br Br Mg Br Br Mg Br Br Mg Br Br Mg Br Br Mg Br Br Mg Br Zn F F F F F F Pd Pd F F F F F F Zn Zn F F F F F F Pd Pd F F F F F F Zn Zn F F F F F F Pd Pd F F F F F F Zn Zn F F F F F F Pd Pd F F F F F F Zn Zn F F F F F F Pd Pd F F F F F F Zn Zn F F F F F F Pd Pd F F F F F F Zn Zn F F F F F F Pd Pd F F F F F F Zn Zn F F F F F F Pd Pd F F F F F F Zn", "substrate_atoms": 63, "positions_from_the_learned_potential_A": [[-3.82, -2.21, 7.03], [-5.74, -3.31, 8.53], [-5.73, -1.1, 10.03], [-3.82, -2.21, 13.29], [-5.74, -3.31, 14.79], [-5.74, -1.1, 16.28], [-3.88, -2.23, 19.54], [-5.77, -3.34, 21.07], [-5.8, -1.13, 22.54], [-5.73, 1.1, 7.03], [-7.65, 0.0, 8.53], [-7.64, 2.21, 10.03], [-5.74, 1.1, 13.29], [-7.65, -0.0, 14.79], [-7.65, 2.21, 16.28], [-5.79, 1.08, 19.54], [-7.7, -0.04, 21.04], [-7.71, 2.18, 22.51], [-1.91, 1.1, 7.03], [-3.82, 0.0, 8.53], [-3.82, 2.21, 10.03], [-1.91, 1.1, 13.29], [-3.82, -0.0, 14.79], [-3.82, 2.21, 16.28], [-1.97, 1.07, 19.53], [-3.88, -0.02, 21.1], [-3.87, 2.19, 22.51], [-3.82, 4.42, 7.03], [-5.74, 3.31, 8.53], [-5.73, 5.52, 10.03], [-3.82, 4.42, 13.29], [-5.74, 3.31, 14.79], [-5.74, 5.52, 16.28], [-3.88, 4.4, 19.52], [-5.78, 3.3, 21.07], [-5.79, 5.49, 22.54], [-7.65, 4.42, 7.03], [-7.65, -6.62, 8.53], [-7.64, -4.41, 10.03], [-7.65, 4.42, 13.29], [0.0, 0.0, 14.79], [-7.65, -4.42, 16.28], [-7.69, 4.38, 19.53], [-0.07, -0.04, 21.05], [-7.69, -4.45, 22.49], [-7.65, -2.21, 7.03], [-1.91, 3.31, 8.53], [-1.91, 5.52, 10.03], [-7.65, -2.21, 13.29], [-1.91, 3.31, 14.79], [-1.91, 5.52, 16.28], [-7.69, -2.24, 19.51], [-1.98, 3.28, 21.05], [-1.96, 5.49, 22.49], [-1.91, 7.73, 7.03], [-3.82, 6.63, 8.53], [-1.91, -1.1, 10.03], [-1.91, 7.73, 13.29], [-3.82, 6.62, 14.79], [-1.91, -1.1, 16.28], [-1.97, 7.7, 19.52], [-3.89, 6.6, 21.08], [-1.96, -1.14, 22.54], [-7.05, 4.88, 40.03], [-2.11, 9.43, 40.87], [-7.77, 0.29, 40.94], [-2.8, 6.55, 40.8], [-4.76, 1.13, 40.89], [-3.77, 3.67, 40.85], [-6.39, 3.28, 40.97], [-0.41, 1.0, 39.81], [-4.96, 2.7, 39.83], [-1.46, 7.59, 38.67], [-1.58, 0.02, 38.64], [-8.28, 3.75, 38.79], [-5.37, 4.31, 38.77], [-6.31, 1.58, 38.79], [-3.58, 2.11, 38.63], [-7.98, 2.11, 37.55], [-3.15, 0.49, 37.53], [-2.95, 6.62, 36.46], [-1.91, 9.18, 36.45], [-2.73, -1.14, 36.46], [-6.77, 3.31, 36.46], [-4.78, 0.9, 36.45], [-7.51, 0.52, 36.46], [-3.17, 8.2, 35.37], [-6.99, 4.89, 35.37], [-1.48, -0.16, 34.29], [-4.42, 7.22, 34.28], [-1.7, 7.61, 34.28], [-6.26, 1.5, 34.29], [-8.24, 3.91, 34.28], [-5.52, 4.3, 34.28], [-0.3, 1.03, 33.17], [-5.08, 2.68, 33.17], [-3.9, 3.86, 32.06], [-2.87, 6.42, 32.05], [-4.64, 1.07, 32.06], [-7.73, 0.55, 32.06], [-6.69, 3.11, 32.05], [-9.42, 2.72, 32.06], [-3.17, 0.47, 30.97], [-7.95, 2.13, 30.97], [-4.35, 7.01, 29.89], [-5.37, 4.46, 29.88], [-1.7, -0.12, 29.88], [-8.17, 3.7, 29.89], [-1.55, 7.77, 29.88], [-6.48, 1.54, 29.88], [-3.2, 8.19, 28.83], [-6.96, 4.91, 28.81], [-4.88, 1.08, 27.69], [-3.8, 3.68, 27.69], [-6.67, 3.27, 27.52], [-1.93, 9.32, 27.56], [-7.68, 0.47, 27.53], [-2.78, 6.58, 27.7], [-4.97, 2.69, 26.53], [-0.44, 1.01, 26.53], [-5.17, 4.15, 25.38], [-6.22, 1.73, 25.4], [-3.51, 2.09, 25.57], [-1.58, 7.54, 25.44], [-1.61, 0.06, 25.47], [-8.56, 3.74, 25.37], [-7.9, 2.14, 26.32], [-6.09, -0.09, 40.03], [-1.15, 4.46, 40.87], [-6.81, -4.68, 40.94], [-1.85, 1.58, 40.8], [-5.72, 6.1, 40.89], [-2.82, -1.3, 40.85], [-5.44, -1.69, 40.97], [-1.37, 5.97, 39.81], [-4.0, -2.27, 39.83], [-0.51, 2.62, 38.67], [-2.54, 4.99, 38.64], [-7.32, -1.21, 38.79], [-4.41, -0.66, 38.77], [-5.35, -3.38, 38.79], [-4.54, 7.08, 38.63], [-7.02, -2.85, 37.55], [-4.1, 5.45, 37.53], [-1.99, 1.66, 36.46], [-0.96, 4.21, 36.45], [-3.68, 3.83, 36.46], [-5.81, -1.65, 36.46], [-5.74, 5.86, 36.45], [-6.55, -4.45, 36.46], [-2.21, 3.23, 35.37], [-6.04, -0.08, 35.37], [-2.44, 4.81, 34.29], [-3.46, 2.25, 34.28], [-0.74, 2.64, 34.28], [-5.3, -3.47, 34.29], [-7.29, -1.06, 34.28], [-4.57, -0.67, 34.28], [-1.26, 5.99, 33.17], [-4.13, -2.29, 33.17], [-2.95, -1.1, 32.06], [-1.91, 1.45, 32.05], [-5.6, 6.04, 32.06], [-6.77, -4.41, 32.06], [-5.74, -1.86, 32.05], [-8.46, -2.24, 32.06], [-4.13, 5.44, 30.97], [-6.99, -2.84, 30.97], [-3.39, 2.05, 29.89], [-4.42, -0.5, 29.88], [-2.66, 4.85, 29.88], [-7.22, -1.26, 29.89], [-0.6, 2.81, 29.88], [-5.52, -3.43, 29.88], [-2.24, 3.22, 28.84], [-6.01, -0.06, 28.82], [-5.85, 6.05, 27.64], [-2.82, -1.3, 27.65], [-5.7, -1.69, 27.53], [-0.97, 4.38, 27.6], [-6.72, -4.51, 27.56], [-1.82, 1.59, 27.73], [-4.02, -2.27, 26.49], [-1.4, 5.98, 26.53], [-4.22, -0.77, 25.39], [-5.31, -3.2, 25.37], [-4.52, 7.08, 25.46], [-0.65, 2.62, 25.51], [-2.6, 4.99, 25.54], [-7.62, -1.25, 25.38], [-6.94, -2.82, 26.38]], "relaxed_positions_A": [[-3.82, -2.21, 7.03], [-5.74, -3.31, 8.53], [-5.73, -1.1, 10.03], [-3.82, -2.21, 13.29], [-5.74, -3.31, 14.79], [-5.74, -1.1, 16.28], [-3.87, -2.21, 19.57], [-5.77, -3.33, 21.06], [-5.8, -1.13, 22.57], [-5.73, 1.1, 7.03], [-7.65, 0.0, 8.53], [-7.64, 2.21, 10.03], [-5.74, 1.1, 13.29], [-7.65, 0.0, 14.79], [-7.65, 2.21, 16.28], [-5.79, 1.09, 19.58], [-7.7, -0.04, 21.05], [-7.71, 2.18, 22.58], [-1.91, 1.1, 7.03], [-3.82, 0.0, 8.53], [-3.82, 2.21, 10.03], [-1.91, 1.1, 13.29], [-3.82, 0.0, 14.79], [-3.82, 2.21, 16.28], [-1.97, 1.08, 19.55], [-3.87, -0.01, 21.09], [-3.87, 2.2, 22.55], [-3.82, 4.42, 7.03], [-5.74, 3.31, 8.53], [-5.73, 5.52, 10.03], [-3.82, 4.42, 13.29], [-5.74, 3.31, 14.79], [-5.74, 5.52, 16.28], [-3.88, 4.41, 19.55], [-5.77, 3.3, 21.08], [-5.79, 5.5, 22.57], [-7.65, 4.42, 7.03], [-7.65, -6.62, 8.53], [-7.64, -4.41, 10.03], [-7.65, 4.42, 13.29], [0.0, 0.0, 14.79], [-7.65, -4.42, 16.28], [-7.69, 4.38, 19.57], [-0.07, -0.03, 21.06], [-7.69, -4.43, 22.53], [-7.65, -2.21, 7.03], [-1.91, 3.31, 8.53], [-1.91, 5.52, 10.03], [-7.65, -2.21, 13.29], [-1.91, 3.31, 14.79], [-1.91, 5.52, 16.28], [-7.69, -2.24, 19.54], [-1.97, 3.29, 21.04], [-1.96, 5.49, 22.53], [-1.91, 7.73, 7.03], [-3.82, 6.63, 8.53], [-1.91, -1.1, 10.03], [-1.91, 7.73, 13.29], [-3.82, 6.62, 14.79], [-1.91, -1.1, 16.28], [-1.96, 7.71, 19.56], [-3.88, 6.61, 21.08], [-1.96, -1.12, 22.58], [-7.05, 4.88, 40.0], [-2.11, 9.43, 40.84], [-7.77, 0.29, 40.91], [-2.81, 6.55, 40.77], [-4.77, 1.13, 40.86], [-3.78, 3.67, 40.82], [-6.4, 3.28, 40.94], [-0.42, 1.0, 39.78], [-4.96, 2.7, 39.8], [-1.47, 7.59, 38.64], [-1.59, 0.02, 38.61], [-8.28, 3.75, 38.76], [-5.38, 4.31, 38.74], [-6.32, 1.58, 38.76], [-3.59, 2.11, 38.6], [-7.98, 2.11, 37.52], [-3.15, 0.49, 37.5], [-2.95, 6.62, 36.42], [-1.92, 9.18, 36.42], [-2.73, -1.14, 36.43], [-6.78, 3.31, 36.42], [-4.79, 0.9, 36.42], [-7.51, 0.52, 36.43], [-3.18, 8.2, 35.34], [-7.0, 4.89, 35.34], [-1.49, -0.16, 34.26], [-4.42, 7.22, 34.25], [-1.71, 7.61, 34.25], [-6.27, 1.5, 34.26], [-8.25, 3.91, 34.25], [-5.53, 4.3, 34.25], [-0.31, 1.03, 33.14], [-5.09, 2.68, 33.14], [-3.91, 3.87, 32.03], [-2.88, 6.42, 32.02], [-4.65, 1.07, 32.03], [-7.73, 0.55, 32.03], [-6.7, 3.11, 32.02], [-9.42, 2.72, 32.03], [-3.18, 0.47, 30.94], [-7.96, 2.13, 30.94], [-4.35, 7.02, 29.86], [-5.38, 4.46, 29.85], [-1.71, -0.12, 29.85], [-8.18, 3.7, 29.86], [-1.56, 7.77, 29.85], [-6.49, 1.54, 29.85], [-3.2, 8.19, 28.76], [-6.97, 4.9, 28.72], [-4.85, 1.09, 27.7], [-3.83, 3.71, 27.71], [-6.69, 3.25, 27.48], [-1.92, 9.32, 27.54], [-7.68, 0.48, 27.5], [-2.78, 6.56, 27.71], [-4.96, 2.69, 26.54], [-0.44, 1.01, 26.53], [-5.17, 4.15, 25.41], [-6.16, 1.7, 25.39], [-3.47, 2.12, 25.62], [-1.61, 7.53, 25.43], [-1.61, 0.04, 25.48], [-8.57, 3.77, 25.35], [-7.88, 2.13, 26.17], [-6.1, -0.09, 40.0], [-1.16, 4.46, 40.84], [-6.82, -4.68, 40.91], [-1.85, 1.58, 40.77], [-5.73, 6.1, 40.86], [-2.82, -1.3, 40.82], [-5.44, -1.69, 40.94], [-1.37, 5.97, 39.78], [-4.01, -2.27, 39.8], [-0.51, 2.62, 38.64], [-2.55, 4.99, 38.61], [-7.33, -1.21, 38.76], [-4.42, -0.66, 38.74], [-5.36, -3.38, 38.76], [-4.54, 7.08, 38.6], [-7.03, -2.85, 37.52], [-4.11, 5.45, 37.5], [-2.0, 1.66, 36.42], [-0.96, 4.21, 36.42], [-3.69, 3.83, 36.43], [-5.82, -1.65, 36.42], [-5.74, 5.86, 36.42], [-6.56, -4.45, 36.43], [-2.22, 3.23, 35.34], [-6.04, -0.08, 35.34], [-2.44, 4.81, 34.26], [-3.47, 2.26, 34.25], [-0.75, 2.64, 34.25], [-5.31, -3.47, 34.26], [-7.29, -1.06, 34.25], [-4.57, -0.67, 34.25], [-1.26, 5.99, 33.14], [-4.13, -2.29, 33.14], [-2.95, -1.1, 32.03], [-1.92, 1.45, 32.02], [-5.6, 6.04, 32.03], [-6.78, -4.41, 32.03], [-5.74, -1.86, 32.02], [-8.47, -2.24, 32.03], [-4.13, 5.44, 30.94], [-7.0, -2.84, 30.94], [-3.4, 2.05, 29.86], [-4.42, -0.5, 29.85], [-2.66, 4.85, 29.85], [-7.22, -1.26, 29.86], [-0.6, 2.81, 29.85], [-5.53, -3.43, 29.85], [-2.25, 3.22, 28.76], [-6.02, -0.06, 28.73], [-5.81, 6.05, 27.65], [-2.84, -1.27, 27.66], [-5.71, -1.71, 27.52], [-0.97, 4.39, 27.6], [-6.73, -4.5, 27.55], [-1.81, 1.56, 27.74], [-4.01, -2.27, 26.51], [-1.4, 5.98, 26.52], [-4.22, -0.77, 25.43], [-5.27, -3.22, 25.39], [-4.48, 7.1, 25.51], [-0.68, 2.61, 25.53], [-2.61, 4.97, 25.57], [-7.62, -1.24, 25.37], [-6.94, -2.83, 26.29]], "largest_force_eV_per_A": 0.024}, "notes_on_the_results": {"warnings": ["Alone, the slab of ZnPdF₆ has states deep in its gap, as a face that isn't fully reconstructed does. Its bare levels, the dipole and the work may therefore be far from a real surface's, and so may the line-up where the crystals hardly bond.", "The joined cell has rearranged, moving an atom of Zn in ZnPdF₆ by 1.9 Å, and another search could end elsewhere.", "Alone, the slab of ZnPdF₆ has rearranged, moving an atom of Zn by 1.9 Å, much as in the joined cell. Its bare levels are that slab's, and the work is measured against it."]}, "run_times": ["structure search with the learned potential PET-MAD and D3 (191 atoms): 410 s on 16 vCPUs (AMD EPYC).", "r²SCAN+rVV10 potentials and edges of a bulk crystal in our DFT code, 2 runs (3 to 8 atoms): 4 to 8 s each on 16 vCPUs (AMD EPYC).", "HSE06 band edges of a bulk crystal in our DFT code, 2 runs (3 to 8 atoms): 5 to 15 s each on 16 vCPUs (AMD EPYC).", "r²SCAN+rVV10 relaxation of a slab in our DFT code, 3 runs (63 to 191 atoms): 27 to 313 s each on 16 vCPUs (AMD EPYC).", "r²SCAN+rVV10 single point of a slab in our DFT code (191 atoms): 174 s on 60 vCPUs (AMD EPYC).", "r²SCAN+rVV10 single point of a slab in our DFT code, 2 runs (63 to 128 atoms): 42 to 120 s each on 16 vCPUs (AMD EPYC)."]}